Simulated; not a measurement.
{"formula": "Y3Mg2Au3Sn", "space_group": "Amm2", "property": "Bader charges", "method": {"name": "r²SCAN, with Bader's analysis of the density", "program": "our DFT code", "known_error": "In our tests on over 100 crystals, our DFT code's and VASP's mean charges of an element differed by 0.01 e in the median, and by about 0.3 e at most, in perchlorates, where our DFT code's match a calculation with all the electrons."}, "notes": ["Sites are numbered by element in the order of the structure's list, and are given only where an element's atoms differ by 0.05 e or more.", "A Bader charge is not an oxidation state: in a salt it's usually smaller, and in an alloy it also counts how the atoms share the space.", "Our own script averages the atoms' charges, and gives any maximum of the density on a bond between two like atoms of a non-metal or metalloid to those atoms.", "Electrons between the atoms, as in an electride, count as an atom's unless the density has a maximum there.", "The values leave out spin–orbit coupling."], "values": {"mean_charges_e": {"Y": 1.7, "Mg": 1.47, "Au": -2.46, "Sn": -0.67}, "charges_of_unlike_sites_e": {"Au1": -2.55, "Au2": -2.41}, "mean_basin_volumes_Å3": {"Y": 16.7, "Mg": 7.2, "Au": 37.1, "Sn": 28.5}}, "structure": {"cell": {"a": 4.218, "b": 12.82, "c": 7.551}, "sites": [["Y", "2a", 0, 0, 0], ["Y", "4d", 0, 0.2017, 0.3769], ["Mg", "4e", 0.5, 0.123, 0.7068], ["Au", "2a", 0, 0, 0.6036], ["Au", "4e", 0.5, 0.1705, 0.0738], ["Sn", "2b", 0.5, 0, 0.3347]], "relaxed_in": "r²SCAN", "starting_structure": "a guess, made by putting other elements into another crystal's structure, and relaxing or resizing it with learned potentials"}, "ground_state": {"method": "r²SCAN", "program": "our DFT code", "energy_above_hull_meV_per_atom": 0, "magnetic_order": "none"}, "run_times": {"this_property": ["Our DFT code, r²SCAN single point with Bader charges (9 atoms, 432 k-points): 42 s on 4 vCPUs (AMD EPYC)."]}}